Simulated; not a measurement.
{"series": "Adsorption of MoCl5 on metals with adsorbed O", "what_changes": "the metal, with its usual cover of O", "about": "These values are gathered from the members' own records, and the series may have further members that aren't given here. A pair of members is compared in the methods that have both. The methods disagree on it if two put it in opposite orders, each by more than any stated margin, and it's otherwise too close to tell if one is within that margin. Signs are counted likewise. A percentage is null where the mean size is within the margin. Agreement between methods doesn't show that they're right.", "quantities": [{"quantity": "adsorption energy, in eV", "methods_and_checks": ["Plane-wave PAW DFT, with one adsorbate in a periodic slab's cell. A learned potential proposed the poses, r²SCAN+rVV10 relaxed the best, and the other functionals took its lowest structure, which they relaxed again on metals and left as it was elsewhere, so another form may be lower in them. Each value is for the lowest structure found in which the adsorbate stays whole, counted from the clean slab and the free adsorbate, and is negative for binding. A member that reacted in every start, or in effect in its lowest structure, is missing. Reactions weren't searched for and no barrier was calculated, so a member with no remark on a lower product may be only metastable too. Members can also differ in their cell, as each one's coverage shows, and unlike surfaces in their slab's thickness and in how fully they're ended."], "members": [{"member": "Mo(110), with half a layer of O in threefold hollows (2×1)", "note": "0.9 per nm²; Cl bonded to the surface's Mo at 2.53 Å, with 1 Mo–Cl bond much stretched; the search also met a lower product of a reaction, at -4.39 eV in r²SCAN+rVV10; its class is unchecked against measurements; its own record has a doubt", "r²SCAN+rVV10": -2.51, "rev-vdW-DF2": -1.96}, {"member": "Ru(0001), with a quarter layer of O in hcp hollows (2×2)", "note": "1.0 per nm²; Mo bonded to the surface's O at 2.06 Å; the search also met a lower product of a reaction, at -5.03 eV in r²SCAN+rVV10; its class is unchecked against measurements", "r²SCAN+rVV10": -4.25, "rev-vdW-DF2": -3.67, "vdW-DF2": -2.62}, {"member": "W(110), with half a layer of O in threefold hollows (2×1)", "note": "0.9 per nm²; Cl bonded to the surface's W at 2.52 Å; the search also met a lower product of a reaction, at -3.97 eV in r²SCAN+rVV10; its class is unchecked against measurements", "r²SCAN+rVV10": -2.44, "rev-vdW-DF2": -1.89}, {"member": "Ir(111), with a quarter layer of O in fcc hollows (2×2)", "note": "1.0 per nm²; Mo bonded to the surface's O at 1.76 Å, with 2 Ir–O bonds of the slab opened; the search also met a lower product of a reaction, at -4.18 eV in r²SCAN+rVV10; its class is unchecked against measurements", "r²SCAN+rVV10": -3.32, "rev-vdW-DF2": -3.03, "vdW-DF2": -2.38}], "agreement": {"margin": 0.05, "all methods": {"on_each_member's_sign": {"agree": 4, "disagree": 0}, "on_each_pair's_order": {"agree": 6, "disagree": 0}}, "rev-vdW-DF2 against r²SCAN+rVV10": {"on_each_member's_sign": {"agree": 4, "disagree": 0}, "on_each_pair's_order": {"agree": 6, "disagree": 0}, "mean_difference": 0.492, "mean_absolute_difference_as_percent_of_the_mean_size": 15.7, "mean_absolute_difference_in_changes_between_members_as_percent_of_their_mean_size": 13.9}, "vdW-DF2 against r²SCAN+rVV10": {"on_each_member's_sign": {"agree": 2, "disagree": 0}, "on_each_pair's_order": {"agree": 1, "disagree": 0}, "mean_difference": 1.28, "mean_absolute_difference_as_percent_of_the_mean_size": 33.9, "mean_absolute_difference_in_changes_between_members_as_percent_of_their_mean_size": 74.2}}}]}